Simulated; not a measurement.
{"series": "Selective deposition: Ru(chd)(CO)₃ [tricarbonyl(1,3-cyclohexadiene)ruthenium] on a layer of aniline on each surface", "what_changes": "the surface", "about": "These values are gathered from the members' own records, and the series may have further members that aren't given here. A pair of members is compared in the methods that have both. The methods disagree on it if two put it in opposite orders, each by more than any stated margin, and it's otherwise too close to tell if one is within that margin. Signs are counted likewise. A percentage is null where the mean size is within the margin. Agreement between methods doesn't show that they're right.", "quantities": [{"quantity": "the whole precursor's adsorption energy on the full layer, in eV", "methods_and_checks": ["Plane-wave PAW DFT on slabs in the DFT code. Learned potentials proposed the structures, r²SCAN+rVV10 converged them, and any other method is a single point on those. Energies have no zero-point terms. Each member has the fastest of its searched reactions, by transition-state theory at 250 °C and 10 Pa, so the sort can change along the series. A product can fall back until its by-product leaves, or until a further step uses it up, which is assumed to take a second. An H atom that splits off an arriving molecule on a metal is assumed not to return. The layer is one packing in a small periodic cell, on an ideal slab, and a missing molecule repeats in every cell. A real layer has a range of gaps, and boundaries and dirt, and can spread aside to make room. A co-reactant can also change it, as by hydrolysing a silane's remaining ligands. So these numbers don't say whether a real film grows. No barrier in a layer has been checked against a measurement. Forty cases on layers were searched again, from another seed and with twice the effort. In r²SCAN+rVV10, 76 bound states moved by 0.06 eV on average (5% of the binding), and three were lower by 0.2 to 0.9 eV. 126 reactions' tops moved by 0.15 eV (13% of their mean distance from the gas's level): 12 were lower by 0.2 to 1.3 eV, and 14 higher by 0.2 to 1.0. So the fastest rate at 250 °C moved over a hundredfold on 17 of 75 faces. Both searches share their potentials and their rules for sites, and can miss the same path. These are calculated steps on ideal slabs, and no forecast of whether or where a film grows, even where the methods agree. A rule that we built on such steps called 22 of 50 published cases of selective deposition rightly (44%), where always saying “no selectivity” gets 25."], "members": [{"member": "bare Ru(0001)", "r²SCAN+rVV10": -0.92, "rev-vdW-DF2": -0.74, "optB88-vdW": -0.96}]}, {"quantity": "the energy of the fastest reaction's top on the full layer, from the reactants, in eV"}, {"quantity": "the whole precursor's adsorption energy on the layer with one molecule missing, in eV", "methods_and_checks": ["Plane-wave PAW DFT on slabs in the DFT code. Learned potentials proposed the structures, r²SCAN+rVV10 converged them, and any other method is a single point on those. Energies have no zero-point terms. Each member has the fastest of its searched reactions, by transition-state theory at 250 °C and 10 Pa, so the sort can change along the series. A product can fall back until its by-product leaves, or until a further step uses it up, which is assumed to take a second. An H atom that splits off an arriving molecule on a metal is assumed not to return. The layer is one packing in a small periodic cell, on an ideal slab, and a missing molecule repeats in every cell. A real layer has a range of gaps, and boundaries and dirt, and can spread aside to make room. A co-reactant can also change it, as by hydrolysing a silane's remaining ligands. So these numbers don't say whether a real film grows. No barrier in a layer has been checked against a measurement. Forty cases on layers were searched again, from another seed and with twice the effort. In r²SCAN+rVV10, 76 bound states moved by 0.06 eV on average (5% of the binding), and three were lower by 0.2 to 0.9 eV. 126 reactions' tops moved by 0.15 eV (13% of their mean distance from the gas's level): 12 were lower by 0.2 to 1.3 eV, and 14 higher by 0.2 to 1.0. So the fastest rate at 250 °C moved over a hundredfold on 17 of 75 faces. Both searches share their potentials and their rules for sites, and can miss the same path. These are calculated steps on ideal slabs, and no forecast of whether or where a film grows, even where the methods agree. A rule that we built on such steps called 22 of 50 published cases of selective deposition rightly (44%), where always saying “no selectivity” gets 25."], "members": [{"member": "bare Ru(0001)", "r²SCAN+rVV10": -4.49, "rev-vdW-DF2": -3.84, "optB88-vdW": -3.6}]}, {"quantity": "the energy of the fastest reaction's top on the layer with one molecule missing, from the reactants, in eV"}]}